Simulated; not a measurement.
{"series": "Thermal ALD on Mo₃Si(110) from MoBr4", "what_changes": "the co-reactant", "about": "These values are gathered from the members' own records, and the series may have further members that aren't given here. A pair of members is compared in the methods that have both. The methods disagree on it if two put it in opposite orders, each by more than any stated margin, and it's otherwise too close to tell if one is within that margin. Signs are counted likewise. A percentage is null where the mean size is within the margin. Agreement between methods doesn't show that they're right.", "quantities": [{"quantity": "the lowest temperature at which the film grows, limited or not, in K", "methods_and_checks": ["Our own mean-field simulations of thermal ALD on one face of the film, every 25 °C from 50 to 650 °C, with rate constants from plane-wave DFT: rev-vdW-DF2's structures and vibrations, and each functional's single points. Doses are 10 Pa of the precursor for 2 s and 100 Pa of each co-reactant for 10 s. optB88-vdW is close kin to rev-vdW-DF2, and RPBE has no dispersion, which can give a molecule a false barrier to landing. The model has only the film's own surface and buries free carbon only where a quantity says so, so it can miss the decomposition that ends a real window. It assumes that by-products never return, so that an uphill cycle can run, that a dose of Si or B limits itself, and that just one layer of a compound film can react in a cycle, and mixes freely. It also assumes that H and a co-reactant's own species don't crowd the precursor's, though in DFT's layers they do. Many windows rest on that, so a note gives rev-vdW-DF2's value with shared crowding where it differs. Each cycle has its own list of steps, whose choice can change a carbon-bearing precursor's growth hundreds of times, and decide whether there is any. A full layer can jam, since a step's products need their whole size in it, which can give a false lack of growth. Growth can be very sensitive to those sizes: making one residue 7% smaller cut one cycle's a hundredfold, and giving fragments that differ only in H their own sizes, in place of one, moved some onsets by over 200 K, in several functionals alike. Growth counts as the film's where it's near its composition, the precursor doesn't go on depositing with its residues, and no one foreign solid stays favoured, with over one atom a nm² of its foreign elements on the face, through all the doses (in unlimited growth, the precursor's) of the last cycle, or of most of the last ones where they swing. One usually is after some dose, so a real film may be impure. Growth doesn't count as self-limited where a longer dose of the precursor, or of a co-reactant with Al or Zn, was found to raise the deposit steeply, to several layers. All four functionals put every checked deposition from a halide, a carbonyl or RuO4 too far uphill, by about half of its enthalpy's mean size, so a lack of growth, or etching, may be false even where they agree. This model missed our pass mark against published processes (70% of each outcome right, and temperatures within 50 K, better than guessing their median and 75% in order). So did an earlier version, whose cases guided its changes. It ran at its own doses, on flat faces, and is fitted to no case, but wasn't built blind to any. Growth counted, self-limited or not, at any temperature that the paper tried, unless one foreign solid stayed favoured. The figures are rev-vdW-DF2's. Its new cases are too few for a pass. Of 6 processes that grew the metal, it grew it in 3, but all of those are just old cases with one more dose. In 6 that grew an oxide or a nitride, it grew no metal, but nothing else either. For 7 precursors, its temperatures of decomposition were a mean 219 K from the published ones (42% of the absolute temperature; +162 K with its sign), or 120 K (23%; +40 K) if their carbon can become graphite, against 85 K for guessing their median. Many of the published ones are only upper bounds, and one is disputed. On the old cases, which are no test of the changes, it grew the metal in 19 of the 24 that did (RPBE in 4, and rev-vdW-DF2 in 2 if every adsorbate crowds every other), and wrongly in 3 of the 11 that didn't. It was off by 78 K (16%; +58 K) in 18 lowest reported temperatures of growth, against 47 K for guessing, and by 267 K (50%; +255 K) in 8 of decomposition, or 126 K (24%; +37 K) with graphite, against 86 K. Temperatures outside 50 to 650 °C count as those ends, and without graphite 9 of the 15 precursors didn't decompose below 650 °C. Most of the processes that grew the metal burn the ligands of Ru, Rh or Ir, and none confirms the model's growth from a chloride, or of a silicide or an aluminide. The model also missed our pass mark on published processes for Co, Cu, Ni, Pt, W and four nitrides, with no silicide or aluminide among them. They were listed beforehand, but the model was then changed after runs on closely related cycles, and a few weren't calculated. In rev-vdW-DF2 it grew the metal in 13 of 15 that did (7 if every adsorbate crowds every other, and 4 in RPBE), though two of those were only a Cu precursor's own decomposition. The count stayed at 13 until more of nitrogen's steps were added, which made it 14, but that came after these results had been seen, so the gain is no test. It grew the metal in just 2 of 12 more that had been set aside as poorer tests. It grew a conducting nitride in 2 of 10 that did, and only from 450 °C. Of 28 that gave an oxide, another nitride or nothing, it wrongly grew the conductor in 11 (4 with that crowding), and nothing in 14. With O₂ or O₃ as the only co-reactant, all 12 processes of Co, Cu, Ni and W really gave oxides, but it gave the metal in 7. It was off by a mean 122 K (23% of the absolute temperature; +89 K with its sign) in 11 lowest reported temperatures of growth, most of all on the nitrides, against 79 K for guessing their median. In 11 temperatures of decomposition, many only bounds and none on Cu or Ni, it was off by 264 K (51%; +264 K), or 135 K (26%; +84 K) with graphite, against 66 K. Those figures count as 650 °C the 2 that didn't grow below that, and the 7 that didn't decompose (1 with graphite)."], "members": [{"member": "Si2Cl6 and then H2", "note": "None up to 923 K in RPBE. With shared crowding, none. At 250 °C rev-vdW-DF2 favours solid MoBr2 after MoBr4, by 0.13 eV an atom. The model keeps such atoms on top, for another dose to remove, so a real film may be less pure, or that solid. Any metal from the precursor by itself grows at this compound face's rates, though it would soon cover the face, so such growth may be false. MoBr3 leaves as fast as its vapour pressure in the model allows at 400 °C in r²SCAN+rVV10. That rate is an upper bound, and the pressure can be several powers of ten off, so any etching, onset or end of growth there is unsure. Up to 400 °C the film is etched as MoBr3 in only some functionals (400 °C in RPBE), so that may be their error. At 400 °C that gas's vapour pressure is about 1e-4 Pa in rev-vdW-DF2, 1e-5 Pa in r²SCAN+rVV10, 1e-4 Pa in optB88-vdW and 1e8 Pa in RPBE. In rev-vdW-DF2 at 200 and 250 to 400 °C a dose converts or removes nearly all of the main solid in the one layer within reach, so with a deeper reach it might go on.", "rev-vdW-DF2": 448.0, "r²SCAN+rVV10": 473.0, "optB88-vdW": 448.0}, {"member": "Si2H6", "note": "None up to 923 K in rev-vdW-DF2, r²SCAN+rVV10, optB88-vdW and RPBE. Any metal from the precursor by itself grows at this compound face's rates, though it would soon cover the face, so such growth may be false. MoBr3 leaves as fast as its vapour pressure in the model allows at 400 °C in r²SCAN+rVV10. That rate is an upper bound, and the pressure can be several powers of ten off, so any etching, onset or end of growth there is unsure. In rev-vdW-DF2 at 225 to 400 °C a dose converts or removes nearly all of the main solid in the one layer within reach, so with a deeper reach it might go on."}, {"member": "Si3H8", "note": "None up to 923 K in rev-vdW-DF2, r²SCAN+rVV10, optB88-vdW and RPBE. Any metal from the precursor by itself grows at this compound face's rates, though it would soon cover the face, so such growth may be false. MoBr3 leaves as fast as its vapour pressure in the model allows at 400 °C in r²SCAN+rVV10. That rate is an upper bound, and the pressure can be several powers of ten off, so any etching, onset or end of growth there is unsure. In rev-vdW-DF2 at 225 to 400 °C a dose converts or removes nearly all of the main solid in the one layer within reach, so with a deeper reach it might go on."}, {"member": "SiCl4 and then H2", "note": "None up to 923 K in RPBE. With shared crowding, none. At 250 °C rev-vdW-DF2 favours solid MoBr2 after MoBr4, by 0.14 eV an atom; and MoBr2 after SiCl4, by 0.05 eV an atom. The model keeps such atoms on top, for another dose to remove, so a real film may be less pure, or that solid. Any metal from the precursor by itself grows at this compound face's rates, though it would soon cover the face, so such growth may be false. MoBr3 leaves as fast as its vapour pressure in the model allows at 400 °C in r²SCAN+rVV10. That rate is an upper bound, and the pressure can be several powers of ten off, so any etching, onset or end of growth there is unsure. Up to 400 °C the film is etched as MoBr3 in only some functionals (400 °C in RPBE), so that may be their error. At 400 °C that gas's vapour pressure is about 1e-4 Pa in rev-vdW-DF2, 1e-5 Pa in r²SCAN+rVV10, 1e-4 Pa in optB88-vdW and 1e8 Pa in RPBE. In rev-vdW-DF2 at 200 to 300 °C a dose converts or removes nearly all of the main solid in the one layer within reach, so with a deeper reach it might go on.", "rev-vdW-DF2": 473.0, "r²SCAN+rVV10": 473.0, "optB88-vdW": 523.0}, {"member": "SiH2Cl2", "note": "None up to 923 K in rev-vdW-DF2, r²SCAN+rVV10, optB88-vdW and RPBE. Any metal from the precursor by itself grows at this compound face's rates, though it would soon cover the face, so such growth may be false. MoBr3 leaves as fast as its vapour pressure in the model allows at 400 °C in r²SCAN+rVV10. That rate is an upper bound, and the pressure can be several powers of ten off, so any etching, onset or end of growth there is unsure. In rev-vdW-DF2 at 225 to 400 °C a dose converts or removes nearly all of the main solid in the one layer within reach, so with a deeper reach it might go on."}, {"member": "SiH2I2", "note": "None up to 923 K in rev-vdW-DF2, r²SCAN+rVV10, optB88-vdW and RPBE. Any metal from the precursor by itself grows at this compound face's rates, though it would soon cover the face, so such growth may be false. MoBr3 leaves as fast as its vapour pressure in the model allows at 400 °C in r²SCAN+rVV10. That rate is an upper bound, and the pressure can be several powers of ten off, so any etching, onset or end of growth there is unsure. In rev-vdW-DF2 at 225 to 400 °C a dose converts or removes nearly all of the main solid in the one layer within reach, so with a deeper reach it might go on."}, {"member": "SiH3CH3", "note": "None up to 923 K in rev-vdW-DF2, r²SCAN+rVV10, optB88-vdW and RPBE. The cycles already deposit from 473 K in rev-vdW-DF2 (solid C), 398 K in r²SCAN+rVV10 (solid C), 473 K in optB88-vdW (solid C) and 423 K in RPBE (solid C), and only the favouring of that solid keeps this from counting. How much of it would form wasn't calculated. Any metal from the precursor by itself grows at this compound face's rates, though it would soon cover the face, so such growth may be false. MoBr3 leaves as fast as its vapour pressure in the model allows at 400 to 425 °C in r²SCAN+rVV10. That rate is an upper bound, and the pressure can be several powers of ten off, so any etching, onset or end of growth there is unsure. At 50 °C in rev-vdW-DF2 the cycles don't settle, but swing, and their mean is given. Such swings need the model's uniform layer, and may not be real. In rev-vdW-DF2 at 200 to 225 and 275 to 400 °C a dose converts or removes nearly all of the main solid in the one layer within reach, so with a deeper reach it might go on."}, {"member": "SiH3Cl", "note": "None up to 923 K in rev-vdW-DF2, r²SCAN+rVV10, optB88-vdW and RPBE. Any metal from the precursor by itself grows at this compound face's rates, though it would soon cover the face, so such growth may be false. MoBr3 leaves as fast as its vapour pressure in the model allows at 400 °C in r²SCAN+rVV10. That rate is an upper bound, and the pressure can be several powers of ten off, so any etching, onset or end of growth there is unsure. In rev-vdW-DF2 at 225 to 400 °C a dose converts or removes nearly all of the main solid in the one layer within reach, so with a deeper reach it might go on."}, {"member": "SiH3N(CH3)2", "note": "None up to 923 K in rev-vdW-DF2, r²SCAN+rVV10, optB88-vdW and RPBE. Any metal from the precursor by itself grows at this compound face's rates, though it would soon cover the face, so such growth may be false. MoBr3 leaves as fast as its vapour pressure in the model allows at 400 °C in r²SCAN+rVV10. That rate is an upper bound, and the pressure can be several powers of ten off, so any etching, onset or end of growth there is unsure. In rev-vdW-DF2 at 250 to 400 °C a dose converts or removes nearly all of the main solid in the one layer within reach, so with a deeper reach it might go on."}, {"member": "SiH4", "note": "None up to 923 K in rev-vdW-DF2, r²SCAN+rVV10, optB88-vdW and RPBE. Any metal from the precursor by itself grows at this compound face's rates, though it would soon cover the face, so such growth may be false. MoBr3 leaves as fast as its vapour pressure in the model allows at 400 °C in r²SCAN+rVV10. That rate is an upper bound, and the pressure can be several powers of ten off, so any etching, onset or end of growth there is unsure. In rev-vdW-DF2 at 225 to 400 °C a dose converts or removes nearly all of the main solid in the one layer within reach, so with a deeper reach it might go on."}, {"member": "SiH4 and then H2", "note": "None up to 923 K in rev-vdW-DF2, r²SCAN+rVV10, optB88-vdW and RPBE. Any metal from the precursor by itself grows at this compound face's rates, though it would soon cover the face, so such growth may be false. MoBr3 leaves as fast as its vapour pressure in the model allows at 400 °C in r²SCAN+rVV10. That rate is an upper bound, and the pressure can be several powers of ten off, so any etching, onset or end of growth there is unsure. In rev-vdW-DF2 at 225 to 400 °C a dose converts or removes nearly all of the main solid in the one layer within reach, so with a deeper reach it might go on."}, {"member": "SiHCl3 and then H2", "note": "None up to 923 K in r²SCAN+rVV10. With shared crowding, 473 K. At 175 °C rev-vdW-DF2 favours solid MoBr2 after MoBr4, by 0.18 eV an atom. The model keeps such atoms on top, for another dose to remove, so a real film may be less pure, or that solid. Any metal from the precursor by itself grows at this compound face's rates, though it would soon cover the face, so such growth may be false. MoBr3 leaves as fast as its vapour pressure in the model allows at 400 °C in r²SCAN+rVV10. That rate is an upper bound, and the pressure can be several powers of ten off, so any etching, onset or end of growth there is unsure. Up to 400 °C the film is etched as MoCl4 in only some functionals (400 °C in RPBE), so that may be their error. In rev-vdW-DF2 at 200 to 400 °C a dose converts or removes nearly all of the main solid in the one layer within reach, so with a deeper reach it might go on.", "rev-vdW-DF2": 423.0, "optB88-vdW": 423.0, "RPBE": 498.0}], "agreement": {"margin": 25.0, "all methods but RPBE": {"on_each_member's_sign": {"agree": 3, "disagree": 0}, "on_each_pair's_order": {"agree": 1, "disagree": 0, "too_close_to_tell": 2}}, "all methods": {"on_each_member's_sign": {"agree": 3, "disagree": 0}, "on_each_pair's_order": {"agree": 1, "disagree": 0, "too_close_to_tell": 2}}, "optB88-vdW against rev-vdW-DF2": {"on_each_member's_sign": {"agree": 3, "disagree": 0}, "on_each_pair's_order": {"agree": 1, "disagree": 0, "too_close_to_tell": 2}, "mean_difference": 16.7, "mean_absolute_difference_as_percent_of_the_mean_size": 3.7, "mean_absolute_difference_in_changes_between_members_as_percent_of_their_mean_size": 100.0}, "r²SCAN+rVV10 against rev-vdW-DF2": {"on_each_member's_sign": {"agree": 2, "disagree": 0}, "on_each_pair's_order": {"agree": 0, "disagree": 0, "too_close_to_tell": 1}, "mean_difference": 12.5, "mean_absolute_difference_as_percent_of_the_mean_size": 2.7, "mean_absolute_difference_in_changes_between_members_as_percent_of_their_mean_size": null}}}, {"quantity": "the width of the film's window of self-limited growth up to 400 °C, in K (25 for each temperature in it)", "methods_and_checks": ["Our own mean-field simulations of thermal ALD on one face of the film, every 25 °C from 50 to 650 °C, with rate constants from plane-wave DFT: rev-vdW-DF2's structures and vibrations, and each functional's single points. Doses are 10 Pa of the precursor for 2 s and 100 Pa of each co-reactant for 10 s. optB88-vdW is close kin to rev-vdW-DF2, and RPBE has no dispersion, which can give a molecule a false barrier to landing. The model has only the film's own surface and buries free carbon only where a quantity says so, so it can miss the decomposition that ends a real window. It assumes that by-products never return, so that an uphill cycle can run, that a dose of Si or B limits itself, and that just one layer of a compound film can react in a cycle, and mixes freely. It also assumes that H and a co-reactant's own species don't crowd the precursor's, though in DFT's layers they do. Many windows rest on that, so a note gives rev-vdW-DF2's value with shared crowding where it differs. Each cycle has its own list of steps, whose choice can change a carbon-bearing precursor's growth hundreds of times, and decide whether there is any. A full layer can jam, since a step's products need their whole size in it, which can give a false lack of growth. Growth can be very sensitive to those sizes: making one residue 7% smaller cut one cycle's a hundredfold, and giving fragments that differ only in H their own sizes, in place of one, moved some onsets by over 200 K, in several functionals alike. Growth counts as the film's where it's near its composition, the precursor doesn't go on depositing with its residues, and no one foreign solid stays favoured, with over one atom a nm² of its foreign elements on the face, through all the doses (in unlimited growth, the precursor's) of the last cycle, or of most of the last ones where they swing. One usually is after some dose, so a real film may be impure. Growth doesn't count as self-limited where a longer dose of the precursor, or of a co-reactant with Al or Zn, was found to raise the deposit steeply, to several layers. All four functionals put every checked deposition from a halide, a carbonyl or RuO4 too far uphill, by about half of its enthalpy's mean size, so a lack of growth, or etching, may be false even where they agree. This model missed our pass mark against published processes (70% of each outcome right, and temperatures within 50 K, better than guessing their median and 75% in order). So did an earlier version, whose cases guided its changes. It ran at its own doses, on flat faces, and is fitted to no case, but wasn't built blind to any. Growth counted, self-limited or not, at any temperature that the paper tried, unless one foreign solid stayed favoured. The figures are rev-vdW-DF2's. Its new cases are too few for a pass. Of 6 processes that grew the metal, it grew it in 3, but all of those are just old cases with one more dose. In 6 that grew an oxide or a nitride, it grew no metal, but nothing else either. For 7 precursors, its temperatures of decomposition were a mean 219 K from the published ones (42% of the absolute temperature; +162 K with its sign), or 120 K (23%; +40 K) if their carbon can become graphite, against 85 K for guessing their median. Many of the published ones are only upper bounds, and one is disputed. On the old cases, which are no test of the changes, it grew the metal in 19 of the 24 that did (RPBE in 4, and rev-vdW-DF2 in 2 if every adsorbate crowds every other), and wrongly in 3 of the 11 that didn't. It was off by 78 K (16%; +58 K) in 18 lowest reported temperatures of growth, against 47 K for guessing, and by 267 K (50%; +255 K) in 8 of decomposition, or 126 K (24%; +37 K) with graphite, against 86 K. Temperatures outside 50 to 650 °C count as those ends, and without graphite 9 of the 15 precursors didn't decompose below 650 °C. Most of the processes that grew the metal burn the ligands of Ru, Rh or Ir, and none confirms the model's growth from a chloride, or of a silicide or an aluminide. The model also missed our pass mark on published processes for Co, Cu, Ni, Pt, W and four nitrides, with no silicide or aluminide among them. They were listed beforehand, but the model was then changed after runs on closely related cycles, and a few weren't calculated. In rev-vdW-DF2 it grew the metal in 13 of 15 that did (7 if every adsorbate crowds every other, and 4 in RPBE), though two of those were only a Cu precursor's own decomposition. The count stayed at 13 until more of nitrogen's steps were added, which made it 14, but that came after these results had been seen, so the gain is no test. It grew the metal in just 2 of 12 more that had been set aside as poorer tests. It grew a conducting nitride in 2 of 10 that did, and only from 450 °C. Of 28 that gave an oxide, another nitride or nothing, it wrongly grew the conductor in 11 (4 with that crowding), and nothing in 14. With O₂ or O₃ as the only co-reactant, all 12 processes of Co, Cu, Ni and W really gave oxides, but it gave the metal in 7. It was off by a mean 122 K (23% of the absolute temperature; +89 K with its sign) in 11 lowest reported temperatures of growth, most of all on the nitrides, against 79 K for guessing their median. In 11 temperatures of decomposition, many only bounds and none on Cu or Ni, it was off by 264 K (51%; +264 K), or 135 K (26%; +84 K) with graphite, against 66 K. Those figures count as 650 °C the 2 that didn't grow below that, and the 7 that didn't decompose (1 with graphite)."], "members": [{"member": "Si2Cl6 and then H2", "note": "With shared crowding, 0 K. At 250 °C rev-vdW-DF2 favours solid MoBr2 after MoBr4, by 0.13 eV an atom. The model keeps such atoms on top, for another dose to remove, so a real film may be less pure, or that solid. Any metal from the precursor by itself grows at this compound face's rates, though it would soon cover the face, so such growth may be false. MoBr3 leaves as fast as its vapour pressure in the model allows at 400 °C in r²SCAN+rVV10. That rate is an upper bound, and the pressure can be several powers of ten off, so any etching, onset or end of growth there is unsure. Up to 400 °C the film is etched as MoBr3 in only some functionals (400 °C in RPBE), so that may be their error. At 400 °C that gas's vapour pressure is about 1e-4 Pa in rev-vdW-DF2, 1e-5 Pa in r²SCAN+rVV10, 1e-4 Pa in optB88-vdW and 1e8 Pa in RPBE. In rev-vdW-DF2 at 200 and 250 to 400 °C a dose converts or removes nearly all of the main solid in the one layer within reach, so with a deeper reach it might go on.", "RPBE": 0.0}, {"member": "Si2H6", "note": "Any metal from the precursor by itself grows at this compound face's rates, though it would soon cover the face, so such growth may be false. MoBr3 leaves as fast as its vapour pressure in the model allows at 400 °C in r²SCAN+rVV10. That rate is an upper bound, and the pressure can be several powers of ten off, so any etching, onset or end of growth there is unsure. In rev-vdW-DF2 at 225 to 400 °C a dose converts or removes nearly all of the main solid in the one layer within reach, so with a deeper reach it might go on.", "rev-vdW-DF2": 0.0, "r²SCAN+rVV10": 0.0, "optB88-vdW": 0.0, "RPBE": 0.0}, {"member": "Si3H8", "note": "Any metal from the precursor by itself grows at this compound face's rates, though it would soon cover the face, so such growth may be false. MoBr3 leaves as fast as its vapour pressure in the model allows at 400 °C in r²SCAN+rVV10. That rate is an upper bound, and the pressure can be several powers of ten off, so any etching, onset or end of growth there is unsure. In rev-vdW-DF2 at 225 to 400 °C a dose converts or removes nearly all of the main solid in the one layer within reach, so with a deeper reach it might go on.", "rev-vdW-DF2": 0.0, "r²SCAN+rVV10": 0.0, "optB88-vdW": 0.0, "RPBE": 0.0}, {"member": "SiCl4 and then H2", "note": "With shared crowding, 0 K. At 250 °C rev-vdW-DF2 favours solid MoBr2 after MoBr4, by 0.14 eV an atom; and MoBr2 after SiCl4, by 0.05 eV an atom. The model keeps such atoms on top, for another dose to remove, so a real film may be less pure, or that solid. Any metal from the precursor by itself grows at this compound face's rates, though it would soon cover the face, so such growth may be false. MoBr3 leaves as fast as its vapour pressure in the model allows at 400 °C in r²SCAN+rVV10. That rate is an upper bound, and the pressure can be several powers of ten off, so any etching, onset or end of growth there is unsure. Up to 400 °C the film is etched as MoBr3 in only some functionals (400 °C in RPBE), so that may be their error. At 400 °C that gas's vapour pressure is about 1e-4 Pa in rev-vdW-DF2, 1e-5 Pa in r²SCAN+rVV10, 1e-4 Pa in optB88-vdW and 1e8 Pa in RPBE. In rev-vdW-DF2 at 200 to 300 °C a dose converts or removes nearly all of the main solid in the one layer within reach, so with a deeper reach it might go on.", "rev-vdW-DF2": 100.0, "RPBE": 0.0}, {"member": "SiH2Cl2", "note": "Any metal from the precursor by itself grows at this compound face's rates, though it would soon cover the face, so such growth may be false. MoBr3 leaves as fast as its vapour pressure in the model allows at 400 °C in r²SCAN+rVV10. That rate is an upper bound, and the pressure can be several powers of ten off, so any etching, onset or end of growth there is unsure. In rev-vdW-DF2 at 225 to 400 °C a dose converts or removes nearly all of the main solid in the one layer within reach, so with a deeper reach it might go on.", "rev-vdW-DF2": 0.0, "r²SCAN+rVV10": 0.0, "optB88-vdW": 0.0, "RPBE": 0.0}, {"member": "SiH2I2", "note": "Any metal from the precursor by itself grows at this compound face's rates, though it would soon cover the face, so such growth may be false. MoBr3 leaves as fast as its vapour pressure in the model allows at 400 °C in r²SCAN+rVV10. That rate is an upper bound, and the pressure can be several powers of ten off, so any etching, onset or end of growth there is unsure. In rev-vdW-DF2 at 225 to 400 °C a dose converts or removes nearly all of the main solid in the one layer within reach, so with a deeper reach it might go on.", "rev-vdW-DF2": 0.0, "r²SCAN+rVV10": 0.0, "optB88-vdW": 0.0, "RPBE": 0.0}, {"member": "SiH3CH3", "note": "Any metal from the precursor by itself grows at this compound face's rates, though it would soon cover the face, so such growth may be false. MoBr3 leaves as fast as its vapour pressure in the model allows at 400 to 425 °C in r²SCAN+rVV10. That rate is an upper bound, and the pressure can be several powers of ten off, so any etching, onset or end of growth there is unsure. At 50 °C in rev-vdW-DF2 the cycles don't settle, but swing, and their mean is given. Such swings need the model's uniform layer, and may not be real. In rev-vdW-DF2 at 200 to 225 and 275 to 400 °C a dose converts or removes nearly all of the main solid in the one layer within reach, so with a deeper reach it might go on.", "rev-vdW-DF2": 0.0, "r²SCAN+rVV10": 0.0, "optB88-vdW": 0.0, "RPBE": 0.0}, {"member": "SiH3Cl", "note": "Any metal from the precursor by itself grows at this compound face's rates, though it would soon cover the face, so such growth may be false. MoBr3 leaves as fast as its vapour pressure in the model allows at 400 °C in r²SCAN+rVV10. That rate is an upper bound, and the pressure can be several powers of ten off, so any etching, onset or end of growth there is unsure. In rev-vdW-DF2 at 225 to 400 °C a dose converts or removes nearly all of the main solid in the one layer within reach, so with a deeper reach it might go on.", "rev-vdW-DF2": 0.0, "r²SCAN+rVV10": 0.0, "optB88-vdW": 0.0, "RPBE": 0.0}, {"member": "SiH3N(CH3)2", "note": "Any metal from the precursor by itself grows at this compound face's rates, though it would soon cover the face, so such growth may be false. MoBr3 leaves as fast as its vapour pressure in the model allows at 400 °C in r²SCAN+rVV10. That rate is an upper bound, and the pressure can be several powers of ten off, so any etching, onset or end of growth there is unsure. In rev-vdW-DF2 at 250 to 400 °C a dose converts or removes nearly all of the main solid in the one layer within reach, so with a deeper reach it might go on.", "rev-vdW-DF2": 0.0, "r²SCAN+rVV10": 0.0, "optB88-vdW": 0.0, "RPBE": 0.0}, {"member": "SiH4", "note": "Any metal from the precursor by itself grows at this compound face's rates, though it would soon cover the face, so such growth may be false. MoBr3 leaves as fast as its vapour pressure in the model allows at 400 °C in r²SCAN+rVV10. That rate is an upper bound, and the pressure can be several powers of ten off, so any etching, onset or end of growth there is unsure. In rev-vdW-DF2 at 225 to 400 °C a dose converts or removes nearly all of the main solid in the one layer within reach, so with a deeper reach it might go on.", "rev-vdW-DF2": 0.0, "r²SCAN+rVV10": 0.0, "optB88-vdW": 0.0, "RPBE": 0.0}, {"member": "SiH4 and then H2", "note": "Any metal from the precursor by itself grows at this compound face's rates, though it would soon cover the face, so such growth may be false. MoBr3 leaves as fast as its vapour pressure in the model allows at 400 °C in r²SCAN+rVV10. That rate is an upper bound, and the pressure can be several powers of ten off, so any etching, onset or end of growth there is unsure. In rev-vdW-DF2 at 225 to 400 °C a dose converts or removes nearly all of the main solid in the one layer within reach, so with a deeper reach it might go on.", "rev-vdW-DF2": 0.0, "r²SCAN+rVV10": 0.0, "optB88-vdW": 0.0, "RPBE": 0.0}, {"member": "SiHCl3 and then H2", "note": "With shared crowding, 100 K. At 175 °C rev-vdW-DF2 favours solid MoBr2 after MoBr4, by 0.18 eV an atom. The model keeps such atoms on top, for another dose to remove, so a real film may be less pure, or that solid. Any metal from the precursor by itself grows at this compound face's rates, though it would soon cover the face, so such growth may be false. MoBr3 leaves as fast as its vapour pressure in the model allows at 400 °C in r²SCAN+rVV10. That rate is an upper bound, and the pressure can be several powers of ten off, so any etching, onset or end of growth there is unsure. Up to 400 °C the film is etched as MoCl4 in only some functionals (400 °C in RPBE), so that may be their error. In rev-vdW-DF2 at 200 to 400 °C a dose converts or removes nearly all of the main solid in the one layer within reach, so with a deeper reach it might go on.", "r²SCAN+rVV10": 0.0}]}]}